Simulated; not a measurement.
{"formula": "Au4HgP10", "space_group": "R3m", "property": "orbital make-up of the electronic states", "method": {"name": "r²SCAN, with Löwdin's projections of the states", "program": "our DFT code", "known_error": "In our tests on 61 crystals, our DFT code and VASP agreed within 0.05 eV on a centre and 1 point on a share nine times in ten, but another choice of orbitals often changes a share by 10 to 60% of itself, and typically moves a centre by 0.1 eV, or by 0.3 for an early metal's d and 0.7 for a metal's p."}, "notes": ["Our DFT code projects the states on free atoms' orbitals, made orthogonal by Löwdin's method, and our own script averages over energy, so counts and shares are approximate.", "A shell's centre is the mean energy of the middle 80% of its filled states, over all its element's atoms, and its marks are the means around their 10% and 90% points. Its count includes its share of the bonds, so a formally empty shell has one too.", "Energies are from the Fermi level, and states are counted down to −12 eV, or −17 for Hg 5d and P 3p. A shell may have gaps between its marks, so its centre is a mean and needn't be a level. Weight in a distant band can pull a mark far out, and the centre too.", "Densities of states are of both spins, and are converged to about 5%, except beside narrow peaks and in dips. Those at the Fermi level are averaged over about 0.1 eV, so beside a steep edge they take in its tail.", "The rest of the states lies in shells that aren't named, such as most elements' outer s, or in no orbital, as between the atoms. Most metals' empty p shells aren't projected on, so their neighbours' counts and shares take in part of that weight.", "These states are calculated without spin–orbit coupling, which would split Au 5d and Hg 5d."], "structure": {"cell": {"a": 7.395, "c": 18.43}, "sites": [["Au", "3a", 0, 0, 0], ["Au", "9b", 0.1311, 0.8689, 0.4642], ["Hg", "3a", 0, 0, 0.5893], ["P", "3a", 0, 0, 0.1294], ["P", "9b", 0.1589, 0.8411, 0.3309], ["P", "9b", 0.1704, 0.8296, 0.8349], ["P", "9b", 0.1747, 0.8253, 0.9547]], "relaxed_in": "r²SCAN", "starting_structure": "a guess, made by putting other elements into another crystal's structure, and relaxing or resizing it with learned potentials"}, "values": {"filled_shells": {"Au 5d": {"electrons_per_atom": 9.6, "centre_eV": -4.52, "lower_mark_eV": -6.2, "upper_mark_eV": -2.4}, "Hg 5d": {"electrons_per_atom": 9.9, "centre_eV": -7.21, "lower_mark_eV": -7.7, "upper_mark_eV": -5.5}, "P 3p": {"electrons_per_atom": 3.5, "centre_eV": -4.54, "lower_mark_eV": -9.7, "upper_mark_eV": -0.8}}, "states_at_the_fermi_level_per_eV_per_atom": 0.44, "mean_states_per_eV_per_atom_in_ranges_from_the_fermi_level": {"−1.5 to 0 eV": 0.48, "−0.3 to 0 eV": 0.46, "0 to 0.3 eV": 0.35, "0 to 1.5 eV": 0.09}, "shares_at_the_fermi_level_percent": {"P 3p": 59, "Au 5d": 21, "Hg 5d": 1, "the rest": 18}, "states_at_the_fermi_level_per_eV_per_atom_of_its_element": {"Au 5d": 0.35, "Hg 5d": 0.079, "P 3p": 0.39}}, "ground_state": {"method": "r²SCAN", "program": "our DFT code", "energy_above_hull_meV_per_atom": 72, "magnetic_order": "none"}, "notes_on_the_results": {"notes": ["Within 1.5 eV of the Fermi level the density of states, per eV and atom and averaged over about 0.1 eV, is highest (0.57) at −0.30 eV. It stays above half of that from −2.68 to +0.18 eV, which reaches beyond those 1.5 eV. Unaveraged, it is under 0.002, as in a gap or a very light band, from about +0.91 to +1.36 eV.", "The remaining notes are on the crystal's structure and ground state.", "The ground state's Fermi level lies about 1.0 eV below a gap of about 0.4 eV, with 2 holes between them for every 15 atoms."]}, "run_times": {"this_property": ["Our DFT code, r²SCAN single point with density of states (15 atoms, 6×6×6 k-mesh, 11×11×11 k-mesh for the density of states): 85 s on 16 vCPUs (Intel Xeon)."]}}